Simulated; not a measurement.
{"series": "On the (100) face of a rock-salt oxide, SF₄ hands one F to a metal atom, while the rest of it bonds to an O atom", "what_changes": "the compound", "about": "These values are gathered from the members' own records, and the series may have further members that aren't given here. A pair of members is compared in the methods that have both. The methods disagree on it if two put it in opposite orders, each by more than any stated margin, and it's otherwise too close to tell if one is within that margin. Signs are counted likewise. A percentage is null where the mean size is within the margin. Agreement between methods doesn't show that they're right.", "quantities": [{"quantity": "the barrier from the lowest earlier minimum on the surface to the saddle, in eV", "methods_and_checks": ["A model of a step in thermal atomic layer etching. Materials and reagents are varied systematically, so this pair needn't be a known or workable etch. A star marks what is bound to the surface. Each gas is the one written molecule, though some would condense or form dimers, as those of Al and Ga do strongly. Plane-wave PAW DFT on slabs in the DFT code, with no zero-point terms. A learned potential proposed the structures, r²SCAN+rVV10 converged them, and any other method is a single point on those. This sort of step hasn't been checked against measurements on surfaces. RPBE has no dispersion term, so can put a state that dispersion binds, as it does a large adsorbed molecule, far too high. The methods' agreement is therefore also counted without it. A search with twice the effort and another seed led DFT to a highest saddle or a product over 0.1 eV lower in 8 of 28 repeated cases (by up to 1.19 eV), and to another sort of outcome in 3. On bare oxides alone, it found a lower one in 4 of 7. Products in which the halogen has also taken the site of one of the surface's O weren't sought, so the series leave out the few that turned up. "], "members": [{"member": "CoO", "note": "O* + SF₄ → O–SF₃* + F*. S goes to a bridging O of the same Co atom. The S–O bond forms before the path's start. A rough scan in DFT found no higher saddle on the way into that adduct. No path was converged up to one of its minima, so a higher saddle may lie there. HSE06-D3(BJ) is less sure here. Its own record lists a doubt.", "r²SCAN+rVV10": 1.3, "HSE06-D3(BJ)": 1.44, "rev-vdW-DF2": 1.15, "RPBE": 1.1}, {"member": "MgO", "note": "O* + SF₄ → O–SF₃* + F*. S goes to a bridging O of the same Mg atom. The S–O bond forms before the path's start. A rough scan in DFT found no higher saddle on the way into that adduct.", "r²SCAN+rVV10": 0.59, "HSE06-D3(BJ)": 0.57, "rev-vdW-DF2": 0.62, "RPBE": 0.53, "ωB97M-V": 0.51}, {"member": "NiO", "note": "O* + SF₄ → O–SF₃* + F*. S goes to a bridging O of the same Ni atom. A learned potential found a saddle 0.4 eV lower, which doesn't lead to the named product. The S–O bond forms before the path's start. A rough scan in DFT found no higher saddle on the way into that adduct. HSE06-D3(BJ) is less sure here. Its own record lists a doubt.", "r²SCAN+rVV10": 0.55, "HSE06-D3(BJ)": 0.61, "rev-vdW-DF2": 0.4, "RPBE": 0.39, "ωB97M-V": 0.61}], "agreement": {"margin": 0.03, "all methods but RPBE": {"on_each_member's_sign": {"agree": 3, "disagree": 0}, "on_each_pair's_order": {"agree": 2, "disagree": 1}}, "all methods": {"on_each_member's_sign": {"agree": 3, "disagree": 0}, "on_each_pair's_order": {"agree": 2, "disagree": 1}}, "HSE06-D3(BJ) against r²SCAN+rVV10": {"on_each_member's_sign": {"agree": 3, "disagree": 0}, "on_each_pair's_order": {"agree": 2, "disagree": 1}, "mean_difference": 0.06, "mean_absolute_difference_as_percent_of_the_mean_size": 9.0, "mean_absolute_difference_in_changes_between_members_as_percent_of_their_mean_size": 21.3}, "rev-vdW-DF2 against r²SCAN+rVV10": {"on_each_member's_sign": {"agree": 3, "disagree": 0}, "on_each_pair's_order": {"agree": 3, "disagree": 0}, "mean_difference": -0.09, "mean_absolute_difference_as_percent_of_the_mean_size": 13.5, "mean_absolute_difference_in_changes_between_members_as_percent_of_their_mean_size": 24.0}, "ωB97M-V against r²SCAN+rVV10": {"on_each_member's_sign": {"agree": 2, "disagree": 0}, "on_each_pair's_order": {"agree": 0, "disagree": 1}, "mean_difference": -0.01, "mean_absolute_difference_as_percent_of_the_mean_size": 12.3, "mean_absolute_difference_in_changes_between_members_as_percent_of_their_mean_size": 350.0}, "RPBE against r²SCAN+rVV10": {"on_each_member's_sign": {"agree": 3, "disagree": 0}, "on_each_pair's_order": {"agree": 3, "disagree": 0}, "mean_difference": -0.14, "mean_absolute_difference_as_percent_of_the_mean_size": 17.2, "mean_absolute_difference_in_changes_between_members_as_percent_of_their_mean_size": 18.7}}}, {"quantity": "the largest rise on the whole way from the reactants to the products, any desorption included, in eV", "methods_and_checks": ["A model of a step in thermal atomic layer etching. Materials and reagents are varied systematically, so this pair needn't be a known or workable etch. A star marks what is bound to the surface. Each gas is the one written molecule, though some would condense or form dimers, as those of Al and Ga do strongly. Plane-wave PAW DFT on slabs in the DFT code, with no zero-point terms. A learned potential proposed the structures, r²SCAN+rVV10 converged them, and any other method is a single point on those. This sort of step hasn't been checked against measurements on surfaces. RPBE has no dispersion term, so can put a state that dispersion binds, as it does a large adsorbed molecule, far too high. The methods' agreement is therefore also counted without it. A search with twice the effort and another seed led DFT to a highest saddle or a product over 0.1 eV lower in 8 of 28 repeated cases (by up to 1.19 eV), and to another sort of outcome in 3. On bare oxides alone, it found a lower one in 4 of 7. Products in which the halogen has also taken the site of one of the surface's O weren't sought, so the series leave out the few that turned up. "], "members": [{"member": "CoO", "note": "O* + SF₄ → O–SF₃* + F*. S goes to a bridging O of the same Co atom. The S–O bond forms before the path's start. A rough scan in DFT found no higher saddle on the way into that adduct. No path was converged up to one of its minima, so a higher saddle may lie there. HSE06-D3(BJ) is less sure here. Its own record lists a doubt.", "r²SCAN+rVV10": 1.3, "HSE06-D3(BJ)": 1.44, "rev-vdW-DF2": 1.15, "RPBE": 1.1}, {"member": "MgO", "note": "O* + SF₄ → O–SF₃* + F*. S goes to a bridging O of the same Mg atom. The S–O bond forms before the path's start. A rough scan in DFT found no higher saddle on the way into that adduct.", "r²SCAN+rVV10": 0.59, "HSE06-D3(BJ)": 0.57, "rev-vdW-DF2": 0.62, "RPBE": 0.53, "ωB97M-V": 0.51}, {"member": "NiO", "note": "O* + SF₄ → O–SF₃* + F*. S goes to a bridging O of the same Ni atom. A learned potential found a saddle 0.4 eV lower, which doesn't lead to the named product. The S–O bond forms before the path's start. A rough scan in DFT found no higher saddle on the way into that adduct. HSE06-D3(BJ) is less sure here. Its own record lists a doubt.", "r²SCAN+rVV10": 0.55, "HSE06-D3(BJ)": 0.61, "rev-vdW-DF2": 0.4, "RPBE": 0.6, "ωB97M-V": 0.61}], "agreement": {"margin": 0.03, "all methods but RPBE": {"on_each_member's_sign": {"agree": 3, "disagree": 0}, "on_each_pair's_order": {"agree": 2, "disagree": 1}}, "all methods": {"on_each_member's_sign": {"agree": 3, "disagree": 0}, "on_each_pair's_order": {"agree": 2, "disagree": 1}}, "HSE06-D3(BJ) against r²SCAN+rVV10": {"on_each_member's_sign": {"agree": 3, "disagree": 0}, "on_each_pair's_order": {"agree": 2, "disagree": 1}, "mean_difference": 0.06, "mean_absolute_difference_as_percent_of_the_mean_size": 9.0, "mean_absolute_difference_in_changes_between_members_as_percent_of_their_mean_size": 21.3}, "rev-vdW-DF2 against r²SCAN+rVV10": {"on_each_member's_sign": {"agree": 3, "disagree": 0}, "on_each_pair's_order": {"agree": 3, "disagree": 0}, "mean_difference": -0.09, "mean_absolute_difference_as_percent_of_the_mean_size": 13.5, "mean_absolute_difference_in_changes_between_members_as_percent_of_their_mean_size": 24.0}, "ωB97M-V against r²SCAN+rVV10": {"on_each_member's_sign": {"agree": 2, "disagree": 0}, "on_each_pair's_order": {"agree": 0, "disagree": 1}, "mean_difference": -0.01, "mean_absolute_difference_as_percent_of_the_mean_size": 12.3, "mean_absolute_difference_in_changes_between_members_as_percent_of_their_mean_size": 350.0}, "RPBE against r²SCAN+rVV10": {"on_each_member's_sign": {"agree": 3, "disagree": 0}, "on_each_pair's_order": {"agree": 2, "disagree": 1}, "mean_difference": -0.07, "mean_absolute_difference_as_percent_of_the_mean_size": 12.7, "mean_absolute_difference_in_changes_between_members_as_percent_of_their_mean_size": 33.3}}}, {"quantity": "the saddle's energy from the gas, in eV", "methods_and_checks": ["A model of a step in thermal atomic layer etching. Materials and reagents are varied systematically, so this pair needn't be a known or workable etch. A star marks what is bound to the surface. Each gas is the one written molecule, though some would condense or form dimers, as those of Al and Ga do strongly. Plane-wave PAW DFT on slabs in the DFT code, with no zero-point terms. A learned potential proposed the structures, r²SCAN+rVV10 converged them, and any other method is a single point on those. This sort of step hasn't been checked against measurements on surfaces. RPBE has no dispersion term, so can put a state that dispersion binds, as it does a large adsorbed molecule, far too high. The methods' agreement is therefore also counted without it. A search with twice the effort and another seed led DFT to a highest saddle or a product over 0.1 eV lower in 8 of 28 repeated cases (by up to 1.19 eV), and to another sort of outcome in 3. On bare oxides alone, it found a lower one in 4 of 7. Products in which the halogen has also taken the site of one of the surface's O weren't sought, so the series leave out the few that turned up. "], "members": [{"member": "CoO", "note": "O* + SF₄ → O–SF₃* + F*. S goes to a bridging O of the same Co atom. The S–O bond forms before the path's start. A rough scan in DFT found no higher saddle on the way into that adduct. No path was converged up to one of its minima, so a higher saddle may lie there. HSE06-D3(BJ) is less sure here. Its own record lists a doubt.", "r²SCAN+rVV10": -0.89, "HSE06-D3(BJ)": -0.43, "rev-vdW-DF2": -0.82, "RPBE": 0.2}, {"member": "MgO", "note": "O* + SF₄ → O–SF₃* + F*. S goes to a bridging O of the same Mg atom. The S–O bond forms before the path's start. A rough scan in DFT found no higher saddle on the way into that adduct.", "r²SCAN+rVV10": -0.86, "HSE06-D3(BJ)": -0.77, "rev-vdW-DF2": -0.6, "RPBE": 0.16, "ωB97M-V": -0.67}, {"member": "NiO", "note": "O* + SF₄ → O–SF₃* + F*. S goes to a bridging O of the same Ni atom. A learned potential found a saddle 0.4 eV lower, which doesn't lead to the named product. The S–O bond forms before the path's start. A rough scan in DFT found no higher saddle on the way into that adduct. HSE06-D3(BJ) is less sure here. Its own record lists a doubt.", "r²SCAN+rVV10": -0.62, "HSE06-D3(BJ)": -0.23, "rev-vdW-DF2": -0.4, "RPBE": 0.6, "ωB97M-V": -0.28}], "agreement": {"margin": 0.03, "all methods but RPBE": {"on_each_member's_sign": {"agree": 3, "disagree": 0}, "on_each_pair's_order": {"agree": 2, "disagree": 1}}, "all methods": {"on_each_member's_sign": {"agree": 0, "disagree": 3}, "on_each_pair's_order": {"agree": 2, "disagree": 1}}, "HSE06-D3(BJ) against r²SCAN+rVV10": {"on_each_member's_sign": {"agree": 3, "disagree": 0}, "on_each_pair's_order": {"agree": 2, "disagree": 0, "too_close_to_tell": 1}, "mean_difference": 0.313, "mean_absolute_difference_as_percent_of_the_mean_size": 39.7, "mean_absolute_difference_in_changes_between_members_as_percent_of_their_mean_size": 137.0}, "rev-vdW-DF2 against r²SCAN+rVV10": {"on_each_member's_sign": {"agree": 3, "disagree": 0}, "on_each_pair's_order": {"agree": 2, "disagree": 0, "too_close_to_tell": 1}, "mean_difference": 0.183, "mean_absolute_difference_as_percent_of_the_mean_size": 23.2, "mean_absolute_difference_in_changes_between_members_as_percent_of_their_mean_size": 70.4}, "ωB97M-V against r²SCAN+rVV10": {"on_each_member's_sign": {"agree": 2, "disagree": 0}, "on_each_pair's_order": {"agree": 1, "disagree": 0}, "mean_difference": 0.265, "mean_absolute_difference_as_percent_of_the_mean_size": 35.8, "mean_absolute_difference_in_changes_between_members_as_percent_of_their_mean_size": 62.5}, "RPBE against r²SCAN+rVV10": {"on_each_member's_sign": {"agree": 0, "disagree": 3}, "on_each_pair's_order": {"agree": 2, "disagree": 0, "too_close_to_tell": 1}, "mean_difference": 1.11, "mean_absolute_difference_as_percent_of_the_mean_size": 140.5, "mean_absolute_difference_in_changes_between_members_as_percent_of_their_mean_size": 74.1}}}, {"quantity": "the adsorption energy, in eV", "methods_and_checks": ["A model of a step in thermal atomic layer etching. Materials and reagents are varied systematically, so this pair needn't be a known or workable etch. A star marks what is bound to the surface. Each gas is the one written molecule, though some would condense or form dimers, as those of Al and Ga do strongly. Plane-wave PAW DFT on slabs in the DFT code, with no zero-point terms. A learned potential proposed the structures, r²SCAN+rVV10 converged them, and any other method is a single point on those. This sort of step hasn't been checked against measurements on surfaces. RPBE has no dispersion term, so can put a state that dispersion binds, as it does a large adsorbed molecule, far too high. The methods' agreement is therefore also counted without it. A search with twice the effort and another seed led DFT to a highest saddle or a product over 0.1 eV lower in 8 of 28 repeated cases (by up to 1.19 eV), and to another sort of outcome in 3. On bare oxides alone, it found a lower one in 4 of 7. Products in which the halogen has also taken the site of one of the surface's O weren't sought, so the series leave out the few that turned up. "], "members": [{"member": "CoO", "note": "O* + SF₄ → O–SF₃* + F*. The gas is bound as an adduct, by its S to the surface's O. It has pulled an O from its site. HSE06-D3(BJ) is less sure here. Its own record lists a doubt.", "r²SCAN+rVV10": -2.19, "HSE06-D3(BJ)": -1.87, "rev-vdW-DF2": -1.97, "RPBE": -0.9}, {"member": "MgO", "note": "O* + SF₄ → O–SF₃* + F*. The gas is bound as an adduct, by its S to the surface's O.", "r²SCAN+rVV10": -1.45, "HSE06-D3(BJ)": -1.34, "rev-vdW-DF2": -1.22, "RPBE": -0.37, "ωB97M-V": -1.18}, {"member": "NiO", "note": "O* + SF₄ → O–SF₃* + F*. The gas is bound as an adduct, by its S to the surface's O. HSE06-D3(BJ) is less sure here. Its own record lists a doubt.", "r²SCAN+rVV10": -1.16, "HSE06-D3(BJ)": -0.84, "rev-vdW-DF2": -0.81, "RPBE": 0.2, "ωB97M-V": -0.88}], "agreement": {"margin": 0.03, "all methods but RPBE": {"on_each_member's_sign": {"agree": 3, "disagree": 0}, "on_each_pair's_order": {"agree": 3, "disagree": 0}}, "all methods": {"on_each_member's_sign": {"agree": 2, "disagree": 1}, "on_each_pair's_order": {"agree": 3, "disagree": 0}}, "HSE06-D3(BJ) against r²SCAN+rVV10": {"on_each_member's_sign": {"agree": 3, "disagree": 0}, "on_each_pair's_order": {"agree": 3, "disagree": 0}, "mean_difference": 0.25, "mean_absolute_difference_as_percent_of_the_mean_size": 15.6, "mean_absolute_difference_in_changes_between_members_as_percent_of_their_mean_size": 20.4}, "rev-vdW-DF2 against r²SCAN+rVV10": {"on_each_member's_sign": {"agree": 3, "disagree": 0}, "on_each_pair's_order": {"agree": 3, "disagree": 0}, "mean_difference": 0.267, "mean_absolute_difference_as_percent_of_the_mean_size": 16.7, "mean_absolute_difference_in_changes_between_members_as_percent_of_their_mean_size": 12.6}, "ωB97M-V against r²SCAN+rVV10": {"on_each_member's_sign": {"agree": 2, "disagree": 0}, "on_each_pair's_order": {"agree": 1, "disagree": 0}, "mean_difference": 0.275, "mean_absolute_difference_as_percent_of_the_mean_size": 21.1, "mean_absolute_difference_in_changes_between_members_as_percent_of_their_mean_size": 3.4}, "RPBE against r²SCAN+rVV10": {"on_each_member's_sign": {"agree": 2, "disagree": 1}, "on_each_pair's_order": {"agree": 3, "disagree": 0}, "mean_difference": 1.24, "mean_absolute_difference_as_percent_of_the_mean_size": 77.7, "mean_absolute_difference_in_changes_between_members_as_percent_of_their_mean_size": 27.2}}}, {"quantity": "the reaction energy, in eV", "methods_and_checks": ["A model of a step in thermal atomic layer etching. Materials and reagents are varied systematically, so this pair needn't be a known or workable etch. A star marks what is bound to the surface. Each gas is the one written molecule, though some would condense or form dimers, as those of Al and Ga do strongly. Plane-wave PAW DFT on slabs in the DFT code, with no zero-point terms. A learned potential proposed the structures, r²SCAN+rVV10 converged them, and any other method is a single point on those. This sort of step hasn't been checked against measurements on surfaces. RPBE has no dispersion term, so can put a state that dispersion binds, as it does a large adsorbed molecule, far too high. The methods' agreement is therefore also counted without it. A search with twice the effort and another seed led DFT to a highest saddle or a product over 0.1 eV lower in 8 of 28 repeated cases (by up to 1.19 eV), and to another sort of outcome in 3. On bare oxides alone, it found a lower one in 4 of 7. Products in which the halogen has also taken the site of one of the surface's O weren't sought, so the series leave out the few that turned up. "], "members": [{"member": "CoO", "note": "O* + SF₄ → O–SF₃* + F*. In its product 2 of the slab's own bonds to O have also parted. HSE06-D3(BJ) is less sure here. It's to the lowest product that was found, and not the path's own. Its own record lists a doubt.", "r²SCAN+rVV10": -1.6, "HSE06-D3(BJ)": -1.18, "rev-vdW-DF2": -1.66, "RPBE": -0.66}, {"member": "MgO", "note": "O* + SF₄ → O–SF₃* + F*. It's to the lowest product that was found, and not the path's own.", "r²SCAN+rVV10": -1.14, "HSE06-D3(BJ)": -1.1, "rev-vdW-DF2": -0.93, "RPBE": -0.27, "ωB97M-V": -1.05}, {"member": "NiO", "note": "O* + SF₄ → O–SF₃* + F*. HSE06-D3(BJ) is less sure here. Its own record lists a doubt.", "r²SCAN+rVV10": -0.83, "HSE06-D3(BJ)": -0.5, "rev-vdW-DF2": -0.77, "RPBE": 0.16, "ωB97M-V": -0.56}], "agreement": {"margin": 0.03, "all methods but RPBE": {"on_each_member's_sign": {"agree": 3, "disagree": 0}, "on_each_pair's_order": {"agree": 3, "disagree": 0}}, "all methods": {"on_each_member's_sign": {"agree": 2, "disagree": 1}, "on_each_pair's_order": {"agree": 3, "disagree": 0}}, "HSE06-D3(BJ) against r²SCAN+rVV10": {"on_each_member's_sign": {"agree": 3, "disagree": 0}, "on_each_pair's_order": {"agree": 3, "disagree": 0}, "mean_difference": 0.263, "mean_absolute_difference_as_percent_of_the_mean_size": 22.1, "mean_absolute_difference_in_changes_between_members_as_percent_of_their_mean_size": 49.4}, "rev-vdW-DF2 against r²SCAN+rVV10": {"on_each_member's_sign": {"agree": 3, "disagree": 0}, "on_each_pair's_order": {"agree": 3, "disagree": 0}, "mean_difference": 0.07, "mean_absolute_difference_as_percent_of_the_mean_size": 9.2, "mean_absolute_difference_in_changes_between_members_as_percent_of_their_mean_size": 35.1}, "ωB97M-V against r²SCAN+rVV10": {"on_each_member's_sign": {"agree": 2, "disagree": 0}, "on_each_pair's_order": {"agree": 1, "disagree": 0}, "mean_difference": 0.18, "mean_absolute_difference_as_percent_of_the_mean_size": 18.3, "mean_absolute_difference_in_changes_between_members_as_percent_of_their_mean_size": 58.1}, "RPBE against r²SCAN+rVV10": {"on_each_member's_sign": {"agree": 2, "disagree": 1}, "on_each_pair's_order": {"agree": 3, "disagree": 0}, "mean_difference": 0.933, "mean_absolute_difference_as_percent_of_the_mean_size": 78.4, "mean_absolute_difference_in_changes_between_members_as_percent_of_their_mean_size": 15.6}}}]}